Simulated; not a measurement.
{"material": "I4/mmm Mn₃Ga(100) on Pm-3m LaAlO₃(100)", "family": "metals on semiconductors and insulators", "design": {"substrate": "LaAlO3 Pm-3m", "film": "Mn3Ga", "fit": 1}, "method": "One abrupt interface between two stoichiometric slabs in vacuum, at 0 K, with the film strained to the substrate. Indices are on the axes of each space group's standard setting. Each crystal was relaxed beforehand in r²SCAN+rVV10 in VASP. The learned potential PET-MAD ranked its faces and endings, and with D3 chose the arrangement, and but for magnetic metals and some other magnets set the film's thinning and inner displacements and each slab's far face, which DFT holds as they are. r²SCAN+rVV10 in our DFT code (PAW, 480 eV, dipole correction) relaxed up to 6 Å on each side of the interface, and the same atoms of each slab alone, for up to three pairs of endings. The values are those of the pair with the highest work of separation less the cost of its two cuts, which is the potential's less what the bare slabs gain in DFT. Band edges are those of the unstrained bulk crystals in HSE06, plus any spin–orbit shift from r²SCAN in VASP, lined up by the atoms' potentials in each slab's middle, and followed to the interface along any field there.", "check_against_measurements": {"summary": "The barriers were compared with published measurements on 249 pairs, whatever face was measured and with a pair's two barriers related by its measured gap, and were 0.45 eV off for electrons and 0.53 for holes (root mean square), with the largest misses on wide gaps. Their differences between two substrates under one metal beat predicting none, though for electrons only narrowly without the gaps of over 5 eV, but those between two metals on one substrate didn't: they were 0.44 eV off against 0.38, though 70% of those measured at 0.2 eV or more had the right sign. The works were compared with those of 62 pairs, mostly from liquid drops on ceramics or glass and then raised by 28% (the median by which the solid metals' calculated surface energies exceed their liquids' measured surface tensions), and were 0.76 J/m² too high on average, most of all on nitrides, SiC and diamond, and their differences were worse than predicting none (1.04 against 0.54 J/m²). The dipole is unchecked. Where two metals' barriers were calculated to differ by 0.65 eV or more, the measured difference was typically a third of that, so a ranking of metals is the calculation's, and may not hold in real contacts. The 25 electron barriers that were calculated at 0.6 eV or less, with 1.5 eV or more for holes, were 0.5 eV too low on average. About a fifth of the library was added after this comparison: most of its magnets, ordered alloys and semimetals, every crystal of over 24 atoms, and those with Pr, Nd or a noble gas. Eleven electron barriers with those metals, seven of them Cr's, were then 0.77 eV off, or 0.43 without Cr on BN, which was 2.2 eV too low. Three more were stopped unfinished.", "properties": {"electron barrier": {"bar": "missed, with an error in a change of substrate of 0.63 eV, against a bar of 0.40 and 1.31 for predicting no change", "least_change_taken_as_resolved": "0.65 eV"}, "hole barrier": {"bar": "missed, with an error in a change of substrate of 0.80 eV, against a bar of 0.40 and 1.71 for predicting no change", "least_change_taken_as_resolved": "0.8 eV"}}, "failed": {"a barrier's change between two metals on one substrate": "an error of 0.44 eV, against a bar of 0.40 and 0.38 for predicting no change", "work of separation": "an error in a change of 1.04 J/m², against a bar of 0.45 and 0.54 for predicting no change"}}, "known_limit": "Against measurements of liquid metals on crystals with a gap, this method's works of separation did worse than predicting no change. They are those of ideal, clean faces, and can be many times the measured ones, above all on diamond, SiC and nitrides.", "warnings": ["r²SCAN often makes a magnetic metal's moments too large, as it may Mn₃Ga's.", "Nothing tests how far the two crystals would react in time, or whether this interface could be grown. Other faces, endings or oxygen contents can give very different values."], "caution": "Some of these results are doubtful; see the notes after them.", "substrate": {"formula": "LaAlO3", "space_group": "Pm-3m", "lattice_lengths_A": [3.775, 3.775, 3.775], "face": "(100)", "cells_in_the_ending": 4, "outer_planes_before_relaxing": "Al₄O₇, La₄O₄ at 1.9 Å", "on_the_relaxed_bare_face": "each element's outermost atom lies at a depth of 0.0 Å for O, 0.1 Å for Al and 1.9 Å for La", "hse06_gap_eV": 4.87, "r2scan_rvv10_gap_without_spin_orbit_coupling_eV": 4.0, "spin_orbit_coupling_included": true, "bare_ionisation_energy_eV": 7.07, "bare_electron_affinity_eV": 2.2}, "film": {"formula": "Mn3Ga", "space_group": "I4/mmm", "lattice_lengths_A": [3.802, 3.802, 7.279], "face": "(100)", "cells_in_the_ending": 1, "outer_planes_before_relaxing": "Mn₃Ga, Mn₃Ga at 1.9 Å", "on_the_relaxed_bare_face": "each element's outermost atom lies at a depth of 0.0 Å for Mn and 0.1 Å for Ga", "note": "The lattice lengths are the unstrained crystal's, and the bare levels the strained film's.", "bare_work_function_eV": 4.41}, "fit": "2 cells of Mn₃Ga(100) on 4 of LaAlO₃(100), with [001] along [010], in 57.0 Å² and 156 atoms; the film is strained by +3.7% and −0.7% in the plane and −1.7% along its normal", "values": {"electron_barrier_eV": 0.77, "hole_barrier_eV": 4.1, "work_of_separation_J_per_m2": 1.96, "shortest_distance_across_A": 2.06, "interface_dipole_eV": 1.45}, "standard_errors": {}, "definitions": {"electron_barrier_eV": "The substrate's conduction edge less the Fermi level.", "hole_barrier_eV": "The Fermi level less the substrate's valence edge.", "work_of_separation_J_per_m2": "The energy to part the interface into two relaxed slabs, with the film still strained.", "shortest_distance_across_A": "The shortest distance between an atom of the substrate and one of the film.", "interface_dipole_eV": "How far joining raises the film's levels against the substrate's, from where a common vacuum level puts them."}, "search": ["the learned potential PET-MAD, with D3's dispersion, relaxed 48 placings of 3 pairs of endings, and has a work of separation of 2.98 J/m² for this one", "LaAlO₃(100) is made neutral by a partly filled outer plane, and ends, before relaxing and in 4 cells of its face, in Al₄O₇, La₄O₄ at 1.9 Å", "Mn₃Ga ends, before relaxing and in one cell of its face, in Mn₃Ga, Mn₃Ga at 1.9 Å", "the potential has no spin, and was given V in place of Mn", "in the search, magnetic Mn₃Ga kept its bulk's structure throughout"], "other_endings": ["in the same DFT with LaAlO₃ ending in O, La₄O₄ at 1.9 Å, which ranks 0.31 J/m² behind: electron barrier 0.78 eV, hole barrier 4.09 eV, dipole +2.29 eV and work of separation 1.64 J/m², with a bare ionisation energy of 6.21 eV for LaAlO₃ and Mn–O nearest across (its joined cell's furthest atom, of Mn, moved 0.29 Å)"], "bonding": "shortest distance across 2.06 Å (Mn–O, the film's atom first); contacts within 1.17 times their covalent radii and 0.7 Å of both atoms' shortest: Mn–O 10.5 per nm² at 2.06–2.09 Å, Mn–Al 7.0 per nm² at 2.72 Å", "magnetism": ["bulk Mn₃Ga is ferrimagnetic, with 3.7 µB on Mn (opposed) and 2.9 µB on Mn and 2.0 µB for each formula unit, which came lowest from 10 collinear starts in VASP's r²SCAN before it was relaxed, by 82 meV for each magnetic atom; longer and non-collinear orders weren't tried, and the real crystal's may differ", "in our DFT code's spheres, which differ from VASP's, its magnetic atoms nearest the interface have 3.3 to 3.5 µB on Mn, against 3.9 to 4.1 µB on Mn at the bare face; inside the slab they have 2.9 to 3.7 µB on Mn", "with spins started as in the bulk, the joined cell has 34.8 µB, and its parts 35.4"], "moments_of_the_structures_atoms_bohr_magnetons": [-0.0, 0.0, -0.0, 0.0, -0.0, 0.0, -0.0, 0.0, -0.0, 0.0, 0.0, -0.0, 0.0, 0.0, -0.0, 0.0, 0.0, 0.0, 0.0, 0.0, 0.0, -0.0, 0.0, -0.0, 0.0, -0.0, 0.0, -0.0, 0.0, 0.0, 0.0, 0.0, 0.0, 0.0, -0.0, 0.0, 0.0, -0.0, 0.0, 0.0, 0.0, -0.0, 0.0, 0.0, 0.0, -0.0, 0.0, 0.0, 0.0, 0.0, 0.0, -0.0, 0.0, 0.0, 0.0, 0.0, 0.0, 0.0, 0.0, 0.0, -0.0, 0.0, 0.0, 0.0, 0.0, 0.0, 0.0, 0.0, 0.0, 0.0, 0.0, 0.0, 0.0, 0.0, -0.0, 0.0, 0.0, -0.0, 0.0, 0.0, 0.0, -0.0, 0.01, 0.01, 0.01, -0.0, -0.0, 0.01, -0.0, -0.01, 0.02, -0.03, -0.01, 0.02, 0.0, 0.02, -0.03, 0.0, 0.02, -0.04, -4.04, 3.82, 3.82, -0.12, -3.6, 3.0, 3.0, -0.1, -3.67, 2.96, 2.96, -0.08, -3.67, 2.86, 2.86, -0.1, -3.63, 2.98, 2.98, -0.09, -3.62, 2.67, 2.67, -0.08, -3.44, 3.26, 3.26, -0.12, -4.04, 3.82, 3.82, -0.12, -3.6, 3.1, 3.1, -0.1, -3.66, 2.96, 2.96, -0.09, -3.67, 2.88, 2.87, -0.1, -3.69, 2.98, 2.98, -0.09, -3.62, 3.33, 3.33, -0.08, -3.53, 3.26, 3.26, -0.08], "structure": {"cell_A": [[7.55, 0.0, 0.0], [0.0, 7.55, 0.0], [0.0, 0.0, 44.8]], "symbols": "O La O La O La O La O Al O O Al O O Al O O Al O O La O La O La O La O Al O O Al O O Al O O Al O O La O La O La O La O Al O O Al O O Al O O Al O O La O La O La O La O Al O O Al O O Al O O Al O O La O La O La O La O Al O O Al O Al O O Al O O Mn Mn Mn Ga Mn Mn Mn Ga Mn Mn Mn Ga Mn Mn Mn Ga Mn Mn Mn Ga Mn Mn Mn Ga Mn Mn Mn Ga Mn Mn Mn Ga Mn Mn Mn Ga Mn Mn Mn Ga Mn Mn Mn Ga Mn Mn Mn Ga Mn Mn Mn Ga Mn Mn Mn Ga", "substrate_atoms": 100, "positions_from_the_learned_potential_A": [[5.66, 3.78, 6.56], [7.52, 7.55, 8.13], [5.66, 6.03, 8.02], [7.4, 3.78, 7.85], [5.66, 1.52, 8.02], [3.81, 7.55, 8.13], [1.88, 5.67, 7.87], [3.93, 3.77, 7.85], [1.89, 1.88, 7.87], [5.66, 5.68, 9.88], [7.55, 5.67, 9.85], [5.66, 7.55, 10.14], [5.66, 1.86, 9.88], [7.55, 1.87, 9.85], [5.66, 3.77, 9.65], [1.89, 5.62, 9.8], [3.77, 5.67, 9.85], [1.89, 0.0, 9.83], [1.89, 1.93, 9.8], [3.77, 1.87, 9.85], [1.89, 3.77, 9.93], [0.03, 0.0, 11.77], [5.66, 5.54, 11.75], [0.01, 3.78, 11.74], [5.66, 2.01, 11.75], [3.74, 0.0, 11.77], [1.89, 5.69, 11.75], [3.76, 3.78, 11.74], [1.89, 1.85, 11.75], [5.66, 5.66, 13.64], [0.0, 5.66, 13.64], [5.66, 0.0, 13.64], [5.66, 1.89, 13.64], [0.0, 1.89, 13.64], [5.66, 3.77, 13.64], [1.89, 5.66, 13.64], [3.77, 5.66, 13.64], [1.89, 0.0, 13.64], [1.89, 1.89, 13.64], [3.77, 1.89, 13.64], [1.89, 3.77, 13.64], [0.0, 0.0, 15.52], [5.66, 5.66, 15.52], [0.0, 3.77, 15.52], [5.66, 1.89, 15.52], [3.77, 0.0, 15.52], [1.89, 5.66, 15.52], [3.77, 3.77, 15.52], [1.89, 1.89, 15.52], [5.66, 5.66, 17.41], [0.0, 5.66, 17.41], [5.66, 0.0, 17.41], [5.66, 1.89, 17.41], [0.0, 1.89, 17.41], [5.66, 3.77, 17.41], [1.89, 5.66, 17.41], [3.77, 5.66, 17.41], [1.89, 0.0, 17.41], [1.89, 1.89, 17.41], [3.77, 1.89, 17.41], [1.89, 3.77, 17.41], [0.0, 0.0, 19.3], [5.66, 5.66, 19.3], [0.0, 3.77, 19.3], [5.66, 1.89, 19.3], [3.77, 0.0, 19.3], [1.89, 5.66, 19.3], [3.77, 3.77, 19.3], [1.89, 1.89, 19.3], [5.66, 5.63, 21.18], [0.0, 5.66, 21.22], [5.67, 0.0, 21.33], [5.66, 1.92, 21.18], [7.55, 1.88, 21.22], [5.66, 3.77, 21.06], [1.89, 5.67, 21.16], [3.78, 5.67, 21.22], [1.89, 7.55, 21.16], [1.89, 1.88, 21.16], [3.78, 1.88, 21.22], [1.89, 3.77, 21.23], [0.07, 0.01, 23.04], [5.66, 5.32, 23.13], [0.04, 3.78, 23.06], [5.67, 2.23, 23.12], [3.71, 0.0, 23.04], [1.89, 5.7, 23.09], [3.74, 3.78, 23.06], [1.89, 1.85, 23.09], [5.66, 5.83, 24.9], [7.52, 5.65, 24.94], [5.66, 0.0, 24.39], [5.67, 1.73, 24.9], [7.52, 1.9, 24.94], [1.89, 5.66, 24.96], [3.81, 5.65, 24.94], [1.89, 0.0, 25.01], [1.89, 1.89, 24.96], [3.81, 1.9, 24.94], [1.89, 3.78, 24.97], [1.89, 7.54, 38.24], [3.78, 5.66, 38.24], [0.0, 5.66, 38.24], [5.67, 7.54, 38.24], [5.67, 5.66, 36.37], [0.0, 7.54, 36.37], [3.78, 7.54, 36.37], [1.89, 5.66, 36.37], [1.89, 7.54, 34.5], [3.78, 5.66, 34.5], [0.0, 5.66, 34.5], [5.67, 7.54, 34.5], [5.67, 5.66, 32.63], [0.0, 7.54, 32.63], [3.78, 7.54, 32.63], [1.89, 5.66, 32.63], [1.89, 7.54, 30.76], [3.78, 5.66, 30.76], [0.0, 5.66, 30.76], [5.67, 7.54, 30.76], [5.67, 5.66, 28.89], [0.0, 7.54, 28.89], [3.78, 7.54, 28.89], [1.89, 5.66, 28.89], [1.89, 7.54, 27.02], [3.78, 5.66, 27.02], [0.0, 5.66, 27.02], [5.67, 7.54, 27.02], [1.89, 3.77, 38.24], [3.78, 1.88, 38.24], [0.0, 1.88, 38.24], [5.67, 3.77, 38.24], [5.67, 1.88, 36.37], [0.0, 3.77, 36.37], [3.78, 3.77, 36.37], [1.89, 1.88, 36.37], [1.89, 3.77, 34.5], [3.78, 1.88, 34.5], [0.0, 1.88, 34.5], [5.67, 3.77, 34.5], [5.67, 1.88, 32.63], [0.0, 3.77, 32.63], [3.78, 3.77, 32.63], [1.89, 1.88, 32.63], [1.89, 3.77, 30.76], [3.78, 1.88, 30.76], [0.0, 1.88, 30.76], [5.67, 3.77, 30.76], [5.67, 1.88, 28.89], [0.0, 3.77, 28.89], [3.78, 3.77, 28.89], [1.89, 1.88, 28.89], [1.89, 3.77, 27.02], [3.78, 1.88, 27.02], [0.0, 1.88, 27.02], [5.67, 3.77, 27.02]], "relaxed_positions_A": [[5.66, 3.78, 6.56], [7.52, 7.55, 8.13], [5.66, 6.03, 8.02], [7.4, 3.78, 7.85], [5.66, 1.52, 8.02], [3.81, 7.55, 8.13], [1.88, 5.67, 7.87], [3.93, 3.77, 7.85], [1.89, 1.88, 7.87], [5.66, 5.68, 9.88], [7.55, 5.67, 9.85], [5.66, 7.55, 10.14], [5.66, 1.86, 9.88], [7.55, 1.87, 9.85], [5.66, 3.77, 9.65], [1.89, 5.62, 9.8], [3.77, 5.67, 9.85], [1.89, 0.0, 9.83], [1.89, 1.93, 9.8], [3.77, 1.87, 9.85], [1.89, 3.77, 9.93], [0.03, 0.0, 11.77], [5.66, 5.54, 11.75], [0.01, 3.78, 11.74], [5.66, 2.01, 11.75], [3.74, 0.0, 11.77], [1.89, 5.69, 11.75], [3.76, 3.78, 11.74], [1.89, 1.85, 11.75], [5.66, 5.66, 13.64], [0.0, 5.66, 13.64], [5.66, 0.0, 13.64], [5.66, 1.89, 13.64], [0.0, 1.89, 13.64], [5.66, 3.77, 13.64], [1.89, 5.66, 13.64], [3.77, 5.66, 13.64], [1.89, 0.0, 13.64], [1.89, 1.89, 13.64], [3.77, 1.89, 13.64], [1.89, 3.77, 13.64], [0.0, 0.0, 15.52], [5.66, 5.66, 15.52], [0.0, 3.77, 15.52], [5.66, 1.89, 15.52], [3.77, 0.0, 15.52], [1.89, 5.66, 15.52], [3.77, 3.77, 15.52], [1.89, 1.89, 15.52], [5.66, 5.66, 17.41], [0.0, 5.66, 17.41], [5.66, 0.0, 17.41], [5.66, 1.89, 17.41], [0.0, 1.89, 17.41], [5.66, 3.77, 17.41], [1.89, 5.66, 17.41], [3.77, 5.66, 17.41], [1.89, 0.0, 17.41], [1.89, 1.89, 17.41], [3.77, 1.89, 17.41], [1.89, 3.77, 17.41], [0.0, 0.0, 19.3], [5.66, 5.66, 19.3], [0.0, 3.77, 19.3], [5.66, 1.89, 19.3], [3.77, 0.0, 19.3], [1.89, 5.66, 19.3], [3.77, 3.77, 19.3], [1.89, 1.89, 19.3], [5.66, 5.63, 21.19], [-0.0, 5.67, 21.19], [5.66, -0.0, 21.32], [5.66, 1.92, 21.19], [7.54, 1.88, 21.19], [5.66, 3.77, 21.07], [1.89, 5.67, 21.17], [3.78, 5.67, 21.19], [1.89, 7.55, 21.13], [1.89, 1.88, 21.17], [3.78, 1.88, 21.19], [1.89, 3.77, 21.21], [0.04, -0.0, 23.07], [5.66, 5.38, 23.12], [0.02, 3.77, 23.1], [5.66, 2.17, 23.12], [3.74, -0.0, 23.07], [1.89, 5.71, 23.05], [3.76, 3.77, 23.1], [1.89, 1.84, 23.05], [5.66, 5.8, 24.94], [7.56, 5.66, 24.93], [5.66, -0.0, 24.5], [5.66, 1.75, 24.94], [7.56, 1.89, 24.93], [1.89, 5.67, 24.89], [3.77, 5.66, 24.93], [1.89, -0.0, 24.98], [1.89, 1.88, 24.89], [3.77, 1.89, 24.93], [1.89, 3.77, 24.92], [1.89, 7.55, 38.31], [3.78, 5.66, 38.31], [0.0, 5.66, 38.31], [5.66, 7.55, 38.31], [5.66, 5.66, 36.44], [0.0, 7.55, 36.44], [3.78, 7.55, 36.44], [1.89, 5.66, 36.44], [1.89, 7.55, 34.57], [3.78, 5.66, 34.57], [0.0, 5.66, 34.57], [5.66, 7.55, 34.57], [5.66, 5.66, 32.7], [0.0, 7.55, 32.7], [3.78, 7.55, 32.7], [1.89, 5.66, 32.7], [1.89, 7.55, 30.82], [3.76, 5.68, 30.84], [0.02, 5.68, 30.84], [5.66, 7.55, 30.81], [5.66, 5.61, 29.0], [0.04, 7.55, 28.96], [3.74, 7.55, 28.96], [1.89, 5.66, 28.9], [1.89, 7.55, 27.03], [3.89, 5.69, 27.0], [-0.11, 5.69, 27.0], [5.66, 7.55, 27.28], [1.89, 3.77, 38.31], [3.78, 1.89, 38.31], [0.0, 1.89, 38.31], [5.66, 3.77, 38.31], [5.66, 1.89, 36.44], [0.0, 3.77, 36.44], [3.78, 3.77, 36.44], [1.89, 1.89, 36.44], [1.89, 3.77, 34.57], [3.78, 1.89, 34.57], [0.0, 1.89, 34.57], [5.66, 3.77, 34.57], [5.66, 1.89, 32.7], [0.0, 3.77, 32.7], [3.78, 3.77, 32.7], [1.89, 1.89, 32.7], [1.89, 3.77, 30.82], [3.76, 1.87, 30.84], [0.02, 1.87, 30.84], [5.66, 3.77, 30.86], [5.66, 1.94, 29.0], [-0.02, 3.77, 28.93], [3.79, 3.77, 28.93], [1.89, 1.89, 28.9], [1.89, 3.77, 27.0], [3.89, 1.86, 27.0], [-0.11, 1.86, 27.0], [5.66, 3.77, 26.94]], "largest_force_eV_per_A": 0.032}, "notes_on_the_results": {"warnings": ["LaAlO₃'s bare levels, and so the dipole, are those of its partly filled plane, and may be far from a real surface's. So may the line-up, where the crystals hardly bond."]}, "run_times": ["structure search with the learned potential PET-MAD and D3 (156 atoms): 608 s on 16 vCPUs (AMD EPYC).", "r²SCAN+rVV10 potentials and edges of a bulk crystal in our DFT code (5 atoms): 4 s on 16 vCPUs (AMD EPYC).", "HSE06 band edges of a bulk crystal in our DFT code (5 atoms): 5 s on 16 vCPUs (AMD EPYC).", "r²SCAN+rVV10 relaxation of a slab in our DFT code (156 atoms): 4,011 s on 16 vCPUs (AMD EPYC).", "r²SCAN+rVV10 single point of a slab in our DFT code, 2 runs (156 atoms): 433 to 474 s each on 60 vCPUs (Intel Xeon).", "r²SCAN+rVV10 relaxation of a slab in our DFT code, 4 runs (56 to 156 atoms): 48 to 1,097 s each on 16 vCPUs (AMD EPYC).", "r²SCAN+rVV10 single point of a slab in our DFT code, 3 runs (56 to 100 atoms): 63 to 112 s each on 16 vCPUs (AMD EPYC, Intel Xeon)."]}